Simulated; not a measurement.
{"subject": "Segregation of Si to the Σ9 (111)/(-1-15)[1-10] asymmetric tilt boundary of Cu (fcc)", "series": ["Guests at the Σ9 (111)/(-1-15)[1-10] asymmetric tilt boundary of Cu (fcc), in which the guest changes", "Si at the grain boundaries of Cu (fcc), in which the boundary changes", "Si at the Σ9 (111)/(-1-15)[1-10] asymmetric tilt boundary of fcc metals, in which the host changes"], "method": "Plane-wave PAW r²SCAN, at a cutoff of 450 eV, with no spin–orbit coupling, zero-point energy or entropy. The periodic cell has 216 sites and one guest for every 1.00 nm² of the boundary, 7.6 Å from its images. Its size is fixed, and its second boundary, whose atoms are held, is 13.3 Å away. The learned potential PET-MAD proposed forms at the boundary from 90 starts. r²SCAN relaxed 8 of those forms, mostly the likeliest to be lowest. The perfect crystal, in a cell of 108 sites, was searched likewise. The starts had the guest both on sites and in holes, and an atom that it replaces goes to the perfect crystal. A guest beside a vacancy wasn't tried, and a large one may lie lower there. Relaxations ran to 0.015 eV/Å, looser than the program's default, on 3 k-points with a Gaussian smearing of 0.25 eV. Each energy is a single point on 24 k-points, at a smearing of 0.15 eV, with a search for lower electronic states, extrapolated to no smearing. In those the program solves a few k-points and interpolates to the rest, which isn't its default, and the search's trials take a coarser mesh. The other cells' meshes are about as dense. The other methods are such single points on r²SCAN's lowest structures, scaled to their own volume of Cu: PBEsol (360 eV, lengths × 0.9964) and RPBE (360 eV, lengths × 1.0269). Neighbours are an element's atoms up to 1.25 times as far as its nearest. A segregation energy is a form's energy less that of the guest's lowest form in the perfect crystal, so a negative one means that the boundary binds it. Whether the guest would dissolve or precipitate isn't tested.", "known_errors": "In our tests on 14 cases in metals, twice the area moved the lowest segregation energy by 0.04 eV on average (6% of the mean size, and at most 0.20 eV), and the change in the work of separation by 0.05 eV on average (5% of the mean size, and at most 0.39 eV). Harder searches on other potentials found a form over 0.05 eV lower, in the bulk or at the boundary, in none of 40 random cases, and on the faces in 1 of 40.", "lab_check": "This sort missed its lab check, of segregation energies in metals. Differences between guests' enthalpies in one metal were off by 0.43 eV, or 139% of their measured size. The median of three of our higher-energy boundaries stood for a polycrystal. Ours is the lowest site's energy at 0 K, while a measurement is made hot, and averages over many sites.", "clean_boundary": {"method": "r²SCAN", "crystal": "fcc", "sigma": 9, "disorientation_deg": 38.94, "energy_J_m2": 0.731, "excess_volume_A": 0.14, "work_of_separation_J_m2": 2.71, "roomiest_hole_radius_A": 1.91, "roomiest_hole_radius_in_the_bulk_A": 1.79, "repeat_in_coincidence_cells": 2, "found_by": "A search of 11,649 trials on interatomic potentials, ranked by the learned PET-MAD, varied the grains' slide, the boundary's number of atoms and its repeat, at the crystal's composition. r²SCAN relaxed the lowest candidates, and this is the lowest of those that ended soundly, or the simplest that ties with it. Another form lies within 3% of its energy. A candidate whose thin grains transformed to their middles fell lower, so this form is metastable in this cell."}, "in_the_perfect_crystal": [{"form": "in place of Cu", "r²SCAN": {"site_without_the_guest": {"neighbours": "12 Cu at a mean 2.53 Å", "Voronoi_volume_A3": 11.4}, "guest_to_neighbours_A": {"Cu": [2.52, 2.52, 2.52, 2.52, 2.52, 2.52, 2.52, 2.52, 2.52, 2.52, 2.52, 2.52]}, "guest_Voronoi_volume_A3": 11.3, "largest_move_of_the_host_A": 0.02, "guest_Bader_charge_e": 0.1}}], "at_the_boundary": [{"form": "in place of Cu, 0.4 Å from the plane (the tightest site)", "such_places_per_nm2": 3.01, "r²SCAN": {"site_without_the_guest": {"neighbours": "11 Cu at a mean 2.47 Å", "Voronoi_volume_A3": 11.0}, "guest_to_neighbours_A": {"Cu": [2.39, 2.4, 2.4, 2.4, 2.41, 2.44, 2.45, 2.5, 2.5, 2.53, 2.54]}, "guest_Voronoi_volume_A3": 10.8, "largest_move_of_the_host_A": 0.06, "guest_Bader_charge_e": 0.16, "segregation_energy_eV": -0.22}}, {"form": "in place of Cu, 1.6 Å from the plane", "such_places_per_nm2": 3.01, "r²SCAN": {"site_without_the_guest": {"neighbours": "11 Cu at a mean 2.48 Å", "Voronoi_volume_A3": 11.2}, "guest_to_neighbours_A": {"Cu": [2.38, 2.38, 2.41, 2.44, 2.44, 2.46, 2.46, 2.51, 2.51, 2.53, 2.53]}, "guest_Voronoi_volume_A3": 10.9, "largest_move_of_the_host_A": 0.13, "guest_Bader_charge_e": 0.15, "segregation_energy_eV": -0.18}}, {"form": "in place of Cu, 0.3 Å from the plane", "such_places_per_nm2": 3.01, "r²SCAN": {"site_without_the_guest": {"neighbours": "10 Cu at a mean 2.47 Å", "Voronoi_volume_A3": 11.6}, "guest_to_neighbours_A": {"Cu": [2.39, 2.39, 2.39, 2.39, 2.43, 2.44, 2.5, 2.51, 2.53, 2.54]}, "guest_Voronoi_volume_A3": 11.4, "largest_move_of_the_host_A": 0.06, "guest_Bader_charge_e": 0.17, "segregation_energy_eV": -0.18}}, {"form": "in place of Cu, 2.2 Å from the plane", "such_places_per_nm2": 3.01, "r²SCAN": {"site_without_the_guest": {"neighbours": "11 Cu at a mean 2.48 Å", "Voronoi_volume_A3": 11.1}, "guest_to_neighbours_A": {"Cu": [2.39, 2.39, 2.4, 2.43, 2.44, 2.45, 2.46, 2.52, 2.53, 2.53, 2.53]}, "guest_Voronoi_volume_A3": 10.9, "largest_move_of_the_host_A": 0.1, "guest_Bader_charge_e": 0.16, "segregation_energy_eV": -0.16}}, {"form": "in place of Cu, 1.5 Å from the plane", "such_places_per_nm2": 3.01, "r²SCAN": {"site_without_the_guest": {"neighbours": "12 Cu at a mean 2.55 Å", "Voronoi_volume_A3": 11.5}, "guest_to_neighbours_A": {"Cu": [2.38, 2.39, 2.39, 2.48, 2.48, 2.52, 2.52, 2.53, 2.53, 2.6, 2.6]}, "guest_Voronoi_volume_A3": 11.3, "largest_move_of_the_host_A": 0.08, "guest_Bader_charge_e": 0.11, "segregation_energy_eV": -0.13}}, {"form": "in place of Cu, 2.4 Å from the plane", "such_places_per_nm2": 3.01, "r²SCAN": {"site_without_the_guest": {"neighbours": "11 Cu at a mean 2.48 Å", "Voronoi_volume_A3": 11.2}, "guest_to_neighbours_A": {"Cu": [2.39, 2.39, 2.4, 2.4, 2.41, 2.43, 2.44, 2.45, 2.53, 2.53, 2.81]}, "guest_Voronoi_volume_A3": 11.0, "largest_move_of_the_host_A": 0.05, "guest_Bader_charge_e": 0.2, "segregation_energy_eV": -0.1}}, {"form": "in place of Cu, 1.1 Å from the plane (the roomiest site)", "such_places_per_nm2": 3.01, "r²SCAN": {"site_without_the_guest": {"neighbours": "13 Cu at a mean 2.64 Å", "Voronoi_volume_A3": 12.6}, "guest_to_neighbours_A": {"Cu": [2.5, 2.51, 2.52, 2.52, 2.53, 2.53, 2.58, 2.58, 2.7, 2.71, 2.85, 2.88, 2.89]}, "guest_Voronoi_volume_A3": 12.4, "largest_move_of_the_host_A": 0.06, "guest_Bader_charge_e": 0.03, "segregation_energy_eV": 0.04}}], "lowest_form": {"segregation_energy_eV": {"r²SCAN": -0.22, "PBEsol": -0.21, "RPBE": -0.21}, "agreement": "The methods agree on the sign. In r²SCAN, PBEsol and RPBE the boundary binds the guest. They span 0.01 eV, or 5% of the largest."}, "cohesion": {"method": "The cell is parted at the weakest cut that was found for the clean boundary (others may be as weak) by 13 Å of vacuum, with a dipole correction, and relaxed. The change in the work of separation is the guest's energy on the faces less that in its lowest form at the boundary (Rice and Wang's measure), so a positive one strengthens it and a negative one embrittles it. This is ideal brittle parting, with no plasticity, and it matters only as far as the guest gathers there. r²SCAN relaxed 3 of the potential's forms on the faces.", "lab_check": "This sort passed its lab check, of the sign of a guest's effect on cohesion in metals. Most of those measurements are loose, and the size of the change is unchecked.", "with_the_guest_in_its_lowest_form_on_or_just_under_either_face": {"form": "in place of Cu, in the outermost plane of a face", "r²SCAN": {"site_without_the_guest": {"neighbours": "9 Cu at a mean 2.52 Å"}, "guest_to_neighbours_A": {"Cu": [2.49, 2.49, 2.49, 2.49, 2.51, 2.51, 2.53, 2.53, 2.54]}, "largest_move_of_the_host_A": 0.07, "guest_Bader_charge_e": 0.0, "change_in_work_function_eV": -0.02, "segregation_energy_eV": -0.43}, "change_in_work_of_separation_eV_per_guest": {"r²SCAN": -0.22, "PBEsol": -0.17, "RPBE": -0.09}, "at_this_coverage": {"r²SCAN": {"J_m2": -0.04, "percent_of_the_clean_work": -1.3}}, "agreement": "The methods agree on the sign. In r²SCAN, PBEsol and RPBE it lowers the work of separation of the boundary. They span 0.13 eV, or 59% of the largest."}, "with_the_guest_left_where_that_cut_finds_it": {"form": "in place of Cu, in the outermost plane of a face", "r²SCAN": {"site_without_the_guest": {"neighbours": "8 Cu at a mean 2.51 Å"}, "guest_to_neighbours_A": {"Cu": [2.42, 2.42, 2.49, 2.49, 2.52, 2.52, 2.53, 2.53]}, "largest_move_of_the_host_A": 0.06, "guest_Bader_charge_e": -0.02, "change_in_work_function_eV": 0.08, "segregation_energy_eV": -0.36}, "change_in_work_of_separation_eV_per_guest": {"r²SCAN": -0.15, "PBEsol": -0.08, "RPBE": 0.02}, "at_this_coverage": {"r²SCAN": {"J_m2": -0.02, "percent_of_the_clean_work": -0.9}}, "agreement": "In r²SCAN and PBEsol it lowers the work of this parting, which isn't the easiest. In RPBE the value is within 0.05 eV of zero. They span 0.17 eV, or 113% of the largest."}}, "structure": {"about": "The lowest form at the boundary, relaxed in r²SCAN, in Å, from the guest outwards. The boundary is normal to z.", "cell": [[7.585, 0.0, 0.0], [0.0, 13.138, 0.0], [0.0, 6.147, 25.054]], "atoms": "Si 0.00 0.00 0.00; Cu 1.25 0.52 1.97; Cu -1.25 0.52 1.98; Cu -1.25 -0.84 -1.87; Cu 1.26 -0.84 -1.87; Cu 0.01 1.43 -1.94; Cu 1.25 -1.94 0.81; Cu -1.26 -1.94 0.81; Cu -1.26 2.15 0.13; Cu 1.26 2.16 0.13; Cu -2.53 -0.01 0.00; Cu 2.54 -0.01 0.00; Cu 0.00 -1.25 3.09; Cu 0.00 -3.03 -1.52; Cu -2.53 1.46 -1.96; Cu 2.55 1.46 -1.96; Cu 0.00 -0.10 -3.94; Cu -1.26 2.93 2.44; Cu 1.27 2.93 2.44; Cu 0.00 1.31 3.95; Cu 2.53 -1.24 3.07; Cu -2.53 -1.24 3.07; Cu -2.53 -3.00 -1.50; Cu 2.54 -3.00 -1.49; Cu -1.25 3.66 -1.77; Cu 1.27 3.66 -1.78; Cu 0.00 -3.57 2.38; Cu -3.79 0.53 1.99; Cu -3.79 -0.84 -1.89; Cu 0.00 4.29 0.67; Cu 3.79 -1.96 0.82; Cu -3.79 2.16 0.13; Cu -1.26 -4.34 0.33; Cu 1.27 -4.34 0.34; Cu -1.26 -2.33 -3.79; Cu 1.27 -2.33 -3.79; Cu -2.52 -0.10 -3.92; Cu 2.53 -0.10 -3.92; Cu -1.26 2.12 -3.97; Cu 1.27 2.12 -3.97; Cu -2.52 1.30 3.94; Cu 2.53 1.30 3.94; Cu -2.52 -3.56 2.38; Cu 2.53 -3.57 2.38; Cu -2.52 4.28 0.66; Cu 2.53 4.28 0.66; Cu 1.26 -0.46 5.13; Cu -1.27 -0.46 5.13; Cu -3.79 2.93 2.43; Cu 1.27 -2.89 4.48; Cu -1.27 -2.89 4.48; Cu -3.78 3.67 -1.77; Cu -1.26 -5.19 -1.91; Cu 1.28 -5.19 -1.91; Cu -3.78 -4.35 0.34; Cu 0.00 3.71 4.47; Cu 0.00 4.27 -3.96; Cu -3.79 -2.33 -3.80; Cu -3.79 2.12 -3.99; Cu 0.00 -4.46 -3.91; Cu 0.01 5.77 -2.00; Cu 0.00 -1.58 -5.92; Cu 1.26 0.63 -5.99; Cu -1.27 0.63 -5.99; Cu 1.26 5.32 2.87; Cu -1.26 5.32 2.87; Cu 0.00 -5.96 1.84; Cu 2.53 3.71 4.47; Cu -2.53 3.71 4.47; Cu -2.52 4.27 -3.96; Cu 2.53 4.27 -3.96; Cu 3.79 -0.46 5.13; Cu -1.26 6.30 -0.01; Cu 1.27 6.30 -0.01; Cu -2.52 -4.47 -3.91; Cu 2.53 -4.47 -3.91; Cu 1.26 2.05 5.99; Cu -1.27 2.05 5.99; Cu 3.79 -2.88 4.48; Cu -2.52 5.77 -2.00; Cu 2.54 5.77 -2.00; Cu 2.53 -1.58 -5.91; Cu -2.53 -1.58 -5.92; Cu -1.26 -5.28 3.83; Cu 1.26 -5.28 3.83; Cu 0.00 2.83 -6.05; Cu -3.79 -5.19 -1.91; Cu -2.52 -5.96 1.84; Cu 2.53 -5.96 1.84; Cu -0.01 -2.13 6.53; Cu 3.79 0.63 -5.99; Cu -3.79 5.32 2.87; Cu 2.53 2.83 -6.05; Cu -2.53 2.83 -6.05; Cu 1.26 -3.75 -5.95; Cu -1.26 -3.75 -5.95; Cu -0.01 0.27 7.17; Cu 2.52 -2.13 6.53; Cu -2.53 -2.13 6.53; Cu -3.79 6.29 -0.01; Cu 3.79 2.04 5.99; Cu 0.00 -4.55 5.88; Cu -3.79 -5.27 3.83; Cu 2.52 0.27 7.17; Cu -2.54 0.27 7.17; Cu 2.53 -4.56 5.88; Cu -2.53 -4.56 5.88; Cu -1.26 -6.66 -4.01; Cu 1.27 -6.66 -4.01; Cu 0.00 6.08 5.01; Cu 1.26 5.00 -6.04; Cu -1.27 5.00 -6.04; Cu 1.26 4.42 6.53; Cu -1.27 4.42 6.53; Cu 3.79 -3.75 -5.95; Cu 1.26 -0.85 -8.00; Cu -1.27 -0.85 -8.00; Cu 0.00 1.35 -8.07; Cu 2.52 6.08 5.01; Cu -2.53 6.08 5.01; Cu 0.00 -5.94 -6.02; Cu 2.53 1.35 -8.06; Cu -2.53 1.35 -8.06; Cu 0.00 -3.02 -8.02; Cu -0.01 2.80 8.13; Cu -3.79 -6.66 -4.01; Cu 3.79 5.00 -6.04; Cu 3.78 4.42 6.54; Cu 2.53 -5.94 -6.02; Cu -2.53 -5.94 -6.02; Cu 1.25 -1.44 8.62; Cu -1.28 -1.44 8.62; Cu 1.26 -3.77 7.95; Cu -1.27 -3.77 7.95; Cu 3.79 -0.85 -8.00; Cu 2.53 -3.02 -8.01; Cu -2.53 -3.02 -8.01; Cu 2.52 2.80 8.13; Cu -2.54 2.80 8.13; Cu 1.26 3.57 -8.14; Cu -1.27 3.57 -8.14; Cu 1.25 0.95 9.16; Cu -1.28 0.95 9.16; Cu 3.78 -1.44 8.62; Cu 3.79 -3.77 7.95; Cu 3.79 3.57 -8.14; Cu 1.26 -5.22 -8.04; Cu -1.27 -5.22 -8.04; Cu 1.26 6.81 7.06; Cu -1.27 6.82 7.06; Cu 3.78 0.95 9.16; Cu -0.02 5.19 8.57; Cu -0.01 -0.14 -10.08; Cu 3.79 -5.22 -8.04; Cu 2.51 5.19 8.57; Cu -2.55 5.19 8.57; Cu 2.52 -0.14 -10.08; Cu -2.54 -0.14 -10.08; Cu 1.26 2.08 -10.12; Cu -1.27 2.08 -10.12; Cu 1.26 -2.29 -10.09; Cu -1.27 -2.29 -10.09; Cu 3.78 6.81 7.06; Cu -0.01 -3.04 10.18; Cu -0.01 -0.66 10.66; Cu 2.52 -3.04 10.18; Cu -2.54 -3.04 10.18; Cu 0.00 -7.40 -8.10; Cu 2.52 -0.66 10.66; Cu -2.54 -0.66 10.66; Cu 3.78 2.08 -10.12; Cu -0.01 -4.50 -10.05; Cu 3.79 -2.29 -10.09; Cu 1.25 3.85 10.35; Cu -1.28 3.85 10.35; Cu -0.01 1.84 11.01; Cu 2.52 -7.40 -8.10; Cu -2.53 -7.40 -8.10; Cu 2.52 -4.50 -10.05; Cu -2.54 -4.50 -10.05; Cu 2.52 1.84 11.01; Cu -2.54 1.84 11.01; Cu 3.78 3.85 10.35; Cu -0.01 7.59 9.01; Cu 2.52 7.59 9.01; Cu -2.54 7.59 9.01; Cu 1.25 0.54 -12.10; Cu -1.28 0.54 -12.10; Cu 1.25 -6.69 -10.14; Cu -1.27 -6.69 -10.14; Cu -0.01 -1.68 -12.27; Cu -0.01 5.98 10.88; Cu -0.01 2.82 -12.17; Cu 2.52 -1.68 -12.27; Cu -2.54 -1.68 -12.27; Cu 2.52 5.98 10.88; Cu -2.54 5.98 10.88; Cu 3.78 0.54 -12.10; Cu 1.25 -3.79 -12.05; Cu -1.28 -3.79 -12.05; Cu 1.25 -2.02 12.48; Cu -1.28 -2.02 12.48; Cu 3.78 -6.69 -10.14; Cu 2.52 2.82 -12.17; Cu -2.54 2.82 -12.17; Cu 3.78 -3.79 -12.05; Cu 3.78 -2.02 12.48; Cu -0.01 -5.97 -12.14; Cu -0.01 -8.82 -10.26; Cu 1.25 8.15 10.99; Cu -1.28 8.15 10.99; Cu 2.52 -5.97 -12.14; Cu 2.52 -8.82 -10.26; Cu -2.54 -5.97 -12.14; Cu -2.54 -8.82 -10.26; Cu 3.78 8.15 10.99"}, "run_times": ["relaxations with the learned potential PET-MAD, which propose the guest's sites, 3 runs (108 to 216 atoms): 118 to 654 s each on 16 vCPUs (AMD EPYC, Intel Xeon).", "r²SCAN relaxation, 4 runs (108 to 109 atoms): 94 to 186 s each on 8 vCPUs (AMD EPYC).", "r²SCAN single point, with a search for lower electronic states, in the DFT code, 2 runs (108 atoms): 354 to 399 s each on 16 vCPUs (AMD EPYC).", "PBEsol stresses of the perfect crystal, for its lattice, in the DFT code (1 atoms): 4 s on 16 vCPUs (AMD EPYC).", "PBEsol single point, with a search for lower electronic states, in the DFT code, 2 runs (108 atoms): 319 to 565 s each on 8 vCPUs (AMD EPYC).", "RPBE stresses of the perfect crystal, for its lattice, in the DFT code (1 atoms): 5 s on 16 vCPUs (AMD EPYC).", "RPBE single point, with a search for lower electronic states, in the DFT code, 2 runs (108 atoms): 466 to 529 s each on 8 vCPUs (AMD EPYC).", "r²SCAN relaxation (216 atoms): 10 s on one H200.", "r²SCAN relaxation, 15 runs (216 to 217 atoms): 147 to 595 s each on 16 vCPUs (AMD EPYC, AMD EPYC 9755, Intel Xeon, Intel Xeon 6975P-C).", "r²SCAN single point, with a search for lower electronic states, in the DFT code, 2 runs (216 atoms): 71 to 88 s each on one H200.", "r²SCAN single point, with a search for lower electronic states, in the DFT code, 10 runs (216 atoms): 699 to 2,917 s each on 32 vCPUs (AMD EPYC, Intel Xeon).", "PBEsol single point, with a search for lower electronic states, in the DFT code, 2 runs (216 atoms): 782 to 2,192 s each on 16 vCPUs (AMD EPYC, Intel Xeon).", "RPBE single point, with a search for lower electronic states, in the DFT code (216 atoms): 1,696 s on 16 vCPUs (Intel Xeon).", "RPBE single point, with a search for lower electronic states, in the DFT code, 2 runs (216 atoms): 25 to 34 s each on one H200.", "PBEsol single point, with a search for lower electronic states, in the DFT code, 2 runs (216 atoms): 33 to 50 s each on one H100.", "PBEsol single point, with a search for lower electronic states, in the DFT code (216 atoms): 34 s on one H200.", "RPBE single point, with a search for lower electronic states, in the DFT code, 2 runs (216 atoms): 35 to 40 s each on one H100."]}